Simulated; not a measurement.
{"series": "Selective deposition: Ru(EtCp)(dmpd) [(2,4-dimethylpentadienyl)(ethylcyclopentadienyl)ruthenium] on a layer of each inhibitor on amorphous SiO₂ with 4.1 OH per nm²", "what_changes": "the inhibitor", "about": "These values are gathered from the members' own records, and the series may have further members that aren't given here. A pair of members is compared in the methods that have both. The methods disagree on it if two put it in opposite orders, each by more than any stated margin, and it's otherwise too close to tell if one is within that margin. Signs are counted likewise. A percentage is null where the mean size is within the margin. Agreement between methods doesn't show that they're right.", "quantities": [{"quantity": "the whole precursor's adsorption energy on the full layer, in eV", "methods_and_checks": ["Plane-wave PAW DFT on slabs in the DFT code. Learned potentials proposed the structures, r²SCAN+rVV10 converged them, and any other method is a single point on those. Energies have no zero-point terms. Each member has the fastest of its searched reactions, by transition-state theory at 250 °C and 10 Pa, so the sort can change along the series. A product can fall back until its by-product leaves, or until a further step uses it up, which is assumed to take a second. An H atom that splits off an arriving molecule on a metal is assumed not to return. The layer is one packing in a small periodic cell, on an ideal slab, and a missing molecule repeats in every cell. A real layer has a range of gaps, and boundaries and dirt, and can spread aside to make room. A co-reactant can also change it, as by hydrolysing a silane's remaining ligands. So these numbers don't say whether a real film grows. No barrier in a layer has been checked against a measurement. Forty cases on layers were searched again, from another seed and with twice the effort. In r²SCAN+rVV10, 76 bound states moved by 0.06 eV on average (5% of the binding), and three were lower by 0.2 to 0.9 eV. 126 reactions' tops moved by 0.15 eV (13% of their mean distance from the gas's level): 12 were lower by 0.2 to 1.3 eV, and 14 higher by 0.2 to 1.0. So the fastest rate at 250 °C moved over a hundredfold on 17 of 75 faces. Both searches share their potentials and their rules for sites, and can miss the same path. These are calculated steps on ideal slabs, and no forecast of whether or where a film grows, even where the methods agree. A rule that we built on such steps called 22 of 50 published cases of selective deposition rightly (44%), where always saying “no selectivity” gets 25."], "members": [{"member": "AcOH [acetic acid]", "r²SCAN+rVV10": -0.74, "rev-vdW-DF2": -0.67, "optB88-vdW": -1.05, "HSE06-D3(BJ)": -0.8, "ωB97M-V": -0.87}, {"member": "BuPO₃H₂ [butylphosphonic acid]", "r²SCAN+rVV10": -0.88, "rev-vdW-DF2": -0.83, "optB88-vdW": -1.18, "HSE06-D3(BJ)": -0.86, "ωB97M-V": -0.98}, {"member": "Si(nPr)(OMe)₃ [trimethoxy(propyl)silane]", "r²SCAN+rVV10": -0.64, "rev-vdW-DF2": -0.6, "optB88-vdW": -0.88, "HSE06-D3(BJ)": -0.68, "ωB97M-V": -0.75}, {"member": "SiMe₂(NMe₂)₂ [bis(dimethylamino)dimethylsilane]", "r²SCAN+rVV10": -0.81, "rev-vdW-DF2": -0.77, "optB88-vdW": -1.11, "HSE06-D3(BJ)": -0.87, "ωB97M-V": -0.92}, {"member": "SiMe₃(NMe₂) [(dimethylamino)trimethylsilane]", "r²SCAN+rVV10": -0.58, "rev-vdW-DF2": -0.47, "optB88-vdW": -0.79, "HSE06-D3(BJ)": -0.61, "ωB97M-V": -0.74}], "agreement": {"margin": 0.1, "all methods": {"on_each_member's_sign": {"agree": 5, "disagree": 0}, "on_each_pair's_order": {"agree": 5, "disagree": 0, "too_close_to_tell": 5}}, "rev-vdW-DF2 against r²SCAN+rVV10": {"on_each_member's_sign": {"agree": 5, "disagree": 0}, "on_each_pair's_order": {"agree": 6, "disagree": 0, "too_close_to_tell": 4}, "mean_difference": 0.062, "mean_absolute_difference_as_percent_of_the_mean_size": 8.5, "mean_absolute_difference_in_changes_between_members_as_percent_of_their_mean_size": 22.1}, "optB88-vdW against r²SCAN+rVV10": {"on_each_member's_sign": {"agree": 5, "disagree": 0}, "on_each_pair's_order": {"agree": 6, "disagree": 0, "too_close_to_tell": 4}, "mean_difference": -0.272, "mean_absolute_difference_as_percent_of_the_mean_size": 37.3, "mean_absolute_difference_in_changes_between_members_as_percent_of_their_mean_size": 33.8}, "HSE06-D3(BJ) against r²SCAN+rVV10": {"on_each_member's_sign": {"agree": 5, "disagree": 0}, "on_each_pair's_order": {"agree": 5, "disagree": 0, "too_close_to_tell": 5}, "mean_difference": -0.034, "mean_absolute_difference_as_percent_of_the_mean_size": 5.8, "mean_absolute_difference_in_changes_between_members_as_percent_of_their_mean_size": 24.7}, "ωB97M-V against r²SCAN+rVV10": {"on_each_member's_sign": {"agree": 5, "disagree": 0}, "on_each_pair's_order": {"agree": 6, "disagree": 0, "too_close_to_tell": 4}, "mean_difference": -0.122, "mean_absolute_difference_as_percent_of_the_mean_size": 16.7, "mean_absolute_difference_in_changes_between_members_as_percent_of_their_mean_size": 18.2}}}, {"quantity": "the energy of the fastest reaction's top on the full layer, from the reactants, in eV", "methods_and_checks": ["Plane-wave PAW DFT on slabs in the DFT code. Learned potentials proposed the structures, r²SCAN+rVV10 converged them, and any other method is a single point on those. Energies have no zero-point terms. Each member has the fastest of its searched reactions, by transition-state theory at 250 °C and 10 Pa, so the sort can change along the series. A product can fall back until its by-product leaves, or until a further step uses it up, which is assumed to take a second. An H atom that splits off an arriving molecule on a metal is assumed not to return. The layer is one packing in a small periodic cell, on an ideal slab, and a missing molecule repeats in every cell. A real layer has a range of gaps, and boundaries and dirt, and can spread aside to make room. A co-reactant can also change it, as by hydrolysing a silane's remaining ligands. So these numbers don't say whether a real film grows. No barrier in a layer has been checked against a measurement. Forty cases on layers were searched again, from another seed and with twice the effort. In r²SCAN+rVV10, 76 bound states moved by 0.06 eV on average (5% of the binding), and three were lower by 0.2 to 0.9 eV. 126 reactions' tops moved by 0.15 eV (13% of their mean distance from the gas's level): 12 were lower by 0.2 to 1.3 eV, and 14 higher by 0.2 to 1.0. So the fastest rate at 250 °C moved over a hundredfold on 17 of 75 faces. Both searches share their potentials and their rules for sites, and can miss the same path. These are calculated steps on ideal slabs, and no forecast of whether or where a film grows, even where the methods agree. A rule that we built on such steps called 22 of 50 published cases of selective deposition rightly (44%), where always saying “no selectivity” gets 25."], "members": [{"member": "AcOH [acetic acid]", "note": "O–H* + Ru(EtCp)(dmpd) → O–Ru(EtCp)* + Hdmpd. Its top is a constrained structure, and no saddle.", "r²SCAN+rVV10": 1.03, "rev-vdW-DF2": 1.11, "optB88-vdW": 0.67, "HSE06-D3(BJ)": 1.18, "ωB97M-V": 1.01}, {"member": "BuPO₃H₂ [butylphosphonic acid]", "note": "[C₄H₉O₃P]H* + Ru(EtCp)(dmpd) → [C₄H₉O₃P]Ru(EtCp)* + Hdmpd, where the inhibitor's group is in square brackets.", "r²SCAN+rVV10": 0.78, "rev-vdW-DF2": 0.95, "optB88-vdW": 0.43, "HSE06-D3(BJ)": 0.88, "ωB97M-V": 0.64}, {"member": "Si(nPr)(OMe)₃ [trimethoxy(propyl)silane]", "note": "O–H* + Ru(EtCp)(dmpd) → O–Ru(EtCp)* + Hdmpd. Its top is a constrained structure, and no saddle.", "r²SCAN+rVV10": 3.44, "rev-vdW-DF2": 3.72, "optB88-vdW": 3.16, "HSE06-D3(BJ)": 3.75, "ωB97M-V": 3.13}, {"member": "SiMe₂(NMe₂)₂ [bis(dimethylamino)dimethylsilane]", "note": "O–H* + Ru(EtCp)(dmpd) → O–Ru(EtCp)* + Hdmpd.", "r²SCAN+rVV10": 0.43, "rev-vdW-DF2": 0.56, "optB88-vdW": 0.17, "HSE06-D3(BJ)": 0.52, "ωB97M-V": 0.37}, {"member": "SiMe₃(NMe₂) [(dimethylamino)trimethylsilane]", "note": "O–H* + Ru(EtCp)(dmpd) → O–Ru(EtCp)* + Hdmpd. Its top is a constrained structure, and no saddle.", "r²SCAN+rVV10": 2.18, "rev-vdW-DF2": 2.35, "optB88-vdW": 1.84, "HSE06-D3(BJ)": 2.39, "ωB97M-V": 2.03}], "agreement": {"margin": 0.1, "all methods": {"on_each_member's_sign": {"agree": 5, "disagree": 0}, "on_each_pair's_order": {"agree": 10, "disagree": 0}}, "rev-vdW-DF2 against r²SCAN+rVV10": {"on_each_member's_sign": {"agree": 5, "disagree": 0}, "on_each_pair's_order": {"agree": 10, "disagree": 0}, "mean_difference": 0.166, "mean_absolute_difference_as_percent_of_the_mean_size": 10.6, "mean_absolute_difference_in_changes_between_members_as_percent_of_their_mean_size": 5.9}, "optB88-vdW against r²SCAN+rVV10": {"on_each_member's_sign": {"agree": 5, "disagree": 0}, "on_each_pair's_order": {"agree": 10, "disagree": 0}, "mean_difference": -0.318, "mean_absolute_difference_as_percent_of_the_mean_size": 20.2, "mean_absolute_difference_in_changes_between_members_as_percent_of_their_mean_size": 3.6}, "HSE06-D3(BJ) against r²SCAN+rVV10": {"on_each_member's_sign": {"agree": 5, "disagree": 0}, "on_each_pair's_order": {"agree": 10, "disagree": 0}, "mean_difference": 0.172, "mean_absolute_difference_as_percent_of_the_mean_size": 10.9, "mean_absolute_difference_in_changes_between_members_as_percent_of_their_mean_size": 7.4}, "ωB97M-V against r²SCAN+rVV10": {"on_each_member's_sign": {"agree": 5, "disagree": 0}, "on_each_pair's_order": {"agree": 10, "disagree": 0}, "mean_difference": -0.136, "mean_absolute_difference_as_percent_of_the_mean_size": 8.7, "mean_absolute_difference_in_changes_between_members_as_percent_of_their_mean_size": 9.0}}}, {"quantity": "the whole precursor's adsorption energy on the layer with one molecule missing, in eV", "methods_and_checks": ["Plane-wave PAW DFT on slabs in the DFT code. Learned potentials proposed the structures, r²SCAN+rVV10 converged them, and any other method is a single point on those. Energies have no zero-point terms. Each member has the fastest of its searched reactions, by transition-state theory at 250 °C and 10 Pa, so the sort can change along the series. A product can fall back until its by-product leaves, or until a further step uses it up, which is assumed to take a second. An H atom that splits off an arriving molecule on a metal is assumed not to return. The layer is one packing in a small periodic cell, on an ideal slab, and a missing molecule repeats in every cell. A real layer has a range of gaps, and boundaries and dirt, and can spread aside to make room. A co-reactant can also change it, as by hydrolysing a silane's remaining ligands. So these numbers don't say whether a real film grows. No barrier in a layer has been checked against a measurement. Forty cases on layers were searched again, from another seed and with twice the effort. In r²SCAN+rVV10, 76 bound states moved by 0.06 eV on average (5% of the binding), and three were lower by 0.2 to 0.9 eV. 126 reactions' tops moved by 0.15 eV (13% of their mean distance from the gas's level): 12 were lower by 0.2 to 1.3 eV, and 14 higher by 0.2 to 1.0. So the fastest rate at 250 °C moved over a hundredfold on 17 of 75 faces. Both searches share their potentials and their rules for sites, and can miss the same path. These are calculated steps on ideal slabs, and no forecast of whether or where a film grows, even where the methods agree. A rule that we built on such steps called 22 of 50 published cases of selective deposition rightly (44%), where always saying “no selectivity” gets 25."], "members": [{"member": "AcOH [acetic acid]", "r²SCAN+rVV10": -0.77, "rev-vdW-DF2": -0.71, "optB88-vdW": -1.06, "HSE06-D3(BJ)": -0.86, "ωB97M-V": -0.89}, {"member": "BuPO₃H₂ [butylphosphonic acid]", "r²SCAN+rVV10": -0.91, "rev-vdW-DF2": -0.88, "optB88-vdW": -1.31, "HSE06-D3(BJ)": -0.99, "ωB97M-V": -1.07}, {"member": "Si(nPr)(OMe)₃ [trimethoxy(propyl)silane]", "r²SCAN+rVV10": -0.92, "rev-vdW-DF2": -0.82, "optB88-vdW": -1.24, "HSE06-D3(BJ)": -0.93, "ωB97M-V": -1.06}, {"member": "SiMe₂(NMe₂)₂ [bis(dimethylamino)dimethylsilane]", "r²SCAN+rVV10": -0.88, "rev-vdW-DF2": -0.8, "optB88-vdW": -1.19, "HSE06-D3(BJ)": -0.96, "ωB97M-V": -1.0}, {"member": "SiMe₃(NMe₂) [(dimethylamino)trimethylsilane]", "r²SCAN+rVV10": -0.78, "rev-vdW-DF2": -0.71, "optB88-vdW": -1.05, "HSE06-D3(BJ)": -0.86, "ωB97M-V": -0.91}], "agreement": {"margin": 0.1, "all methods": {"on_each_member's_sign": {"agree": 5, "disagree": 0}, "on_each_pair's_order": {"agree": 2, "disagree": 0, "too_close_to_tell": 8}}, "rev-vdW-DF2 against r²SCAN+rVV10": {"on_each_member's_sign": {"agree": 5, "disagree": 0}, "on_each_pair's_order": {"agree": 4, "disagree": 0, "too_close_to_tell": 6}, "mean_difference": 0.068, "mean_absolute_difference_as_percent_of_the_mean_size": 8.0, "mean_absolute_difference_in_changes_between_members_as_percent_of_their_mean_size": null}, "optB88-vdW against r²SCAN+rVV10": {"on_each_member's_sign": {"agree": 5, "disagree": 0}, "on_each_pair's_order": {"agree": 5, "disagree": 0, "too_close_to_tell": 5}, "mean_difference": -0.318, "mean_absolute_difference_as_percent_of_the_mean_size": 37.3, "mean_absolute_difference_in_changes_between_members_as_percent_of_their_mean_size": null}, "HSE06-D3(BJ) against r²SCAN+rVV10": {"on_each_member's_sign": {"agree": 5, "disagree": 0}, "on_each_pair's_order": {"agree": 2, "disagree": 0, "too_close_to_tell": 8}, "mean_difference": -0.068, "mean_absolute_difference_as_percent_of_the_mean_size": 8.0, "mean_absolute_difference_in_changes_between_members_as_percent_of_their_mean_size": null}, "ωB97M-V against r²SCAN+rVV10": {"on_each_member's_sign": {"agree": 5, "disagree": 0}, "on_each_pair's_order": {"agree": 5, "disagree": 0, "too_close_to_tell": 5}, "mean_difference": -0.134, "mean_absolute_difference_as_percent_of_the_mean_size": 15.7, "mean_absolute_difference_in_changes_between_members_as_percent_of_their_mean_size": null}}}, {"quantity": "the energy of the fastest reaction's top on the layer with one molecule missing, from the reactants, in eV", "methods_and_checks": ["Plane-wave PAW DFT on slabs in the DFT code. Learned potentials proposed the structures, r²SCAN+rVV10 converged them, and any other method is a single point on those. Energies have no zero-point terms. Each member has the fastest of its searched reactions, by transition-state theory at 250 °C and 10 Pa, so the sort can change along the series. A product can fall back until its by-product leaves, or until a further step uses it up, which is assumed to take a second. An H atom that splits off an arriving molecule on a metal is assumed not to return. The layer is one packing in a small periodic cell, on an ideal slab, and a missing molecule repeats in every cell. A real layer has a range of gaps, and boundaries and dirt, and can spread aside to make room. A co-reactant can also change it, as by hydrolysing a silane's remaining ligands. So these numbers don't say whether a real film grows. No barrier in a layer has been checked against a measurement. Forty cases on layers were searched again, from another seed and with twice the effort. In r²SCAN+rVV10, 76 bound states moved by 0.06 eV on average (5% of the binding), and three were lower by 0.2 to 0.9 eV. 126 reactions' tops moved by 0.15 eV (13% of their mean distance from the gas's level): 12 were lower by 0.2 to 1.3 eV, and 14 higher by 0.2 to 1.0. So the fastest rate at 250 °C moved over a hundredfold on 17 of 75 faces. Both searches share their potentials and their rules for sites, and can miss the same path. These are calculated steps on ideal slabs, and no forecast of whether or where a film grows, even where the methods agree. A rule that we built on such steps called 22 of 50 published cases of selective deposition rightly (44%), where always saying “no selectivity” gets 25."], "members": [{"member": "AcOH [acetic acid]", "note": "O–H* + Ru(EtCp)(dmpd) → O–Ru(EtCp)* + Hdmpd.", "r²SCAN+rVV10": 0.66, "rev-vdW-DF2": 0.77, "optB88-vdW": 0.29, "HSE06-D3(BJ)": 0.74, "ωB97M-V": 0.74}, {"member": "BuPO₃H₂ [butylphosphonic acid]", "note": "[C₄H₉O₃P]H* + Ru(EtCp)(dmpd) → [C₄H₉O₃P]Ru(EtCp)* + Hdmpd, where the inhibitor's group is in square brackets. Its top is a constrained structure, and no saddle.", "r²SCAN+rVV10": 0.04, "rev-vdW-DF2": 0.16, "optB88-vdW": -0.46, "HSE06-D3(BJ)": 0.2, "ωB97M-V": 0.07}, {"member": "Si(nPr)(OMe)₃ [trimethoxy(propyl)silane]", "note": "O–H* + Ru(EtCp)(dmpd) → O–Ru(EtCp)* + Hdmpd.", "r²SCAN+rVV10": 0.22, "rev-vdW-DF2": 0.32, "optB88-vdW": -0.12, "HSE06-D3(BJ)": 0.31, "ωB97M-V": 0.16}, {"member": "SiMe₂(NMe₂)₂ [bis(dimethylamino)dimethylsilane]", "note": "O–H* + Ru(EtCp)(dmpd) → O–Ru(EtCp)* + Hdmpd, at another place. Its top is a constrained structure, and no saddle.", "r²SCAN+rVV10": 0.36, "rev-vdW-DF2": 0.43, "optB88-vdW": -0.04, "HSE06-D3(BJ)": 0.33, "ωB97M-V": 0.23}, {"member": "SiMe₃(NMe₂) [(dimethylamino)trimethylsilane]", "note": "O–H* + Ru(EtCp)(dmpd) → O–Ru(EtCp)* + Hdmpd. Its top is a constrained structure, and no saddle.", "r²SCAN+rVV10": 0.99, "rev-vdW-DF2": 1.21, "optB88-vdW": 0.79, "HSE06-D3(BJ)": 1.15, "ωB97M-V": 0.88}], "agreement": {"margin": 0.1, "all methods": {"on_each_member's_sign": {"agree": 2, "disagree": 2, "too_close_to_tell": 1}, "on_each_pair's_order": {"agree": 8, "disagree": 0, "too_close_to_tell": 2}}, "rev-vdW-DF2 against r²SCAN+rVV10": {"on_each_member's_sign": {"agree": 4, "disagree": 0, "too_close_to_tell": 1}, "on_each_pair's_order": {"agree": 10, "disagree": 0}, "mean_difference": 0.124, "mean_absolute_difference_as_percent_of_the_mean_size": 27.3, "mean_absolute_difference_in_changes_between_members_as_percent_of_their_mean_size": 13.7}, "optB88-vdW against r²SCAN+rVV10": {"on_each_member's_sign": {"agree": 2, "disagree": 1, "too_close_to_tell": 2}, "on_each_pair's_order": {"agree": 9, "disagree": 0, "too_close_to_tell": 1}, "mean_difference": -0.362, "mean_absolute_difference_as_percent_of_the_mean_size": 79.7, "mean_absolute_difference_in_changes_between_members_as_percent_of_their_mean_size": 28.2}, "HSE06-D3(BJ) against r²SCAN+rVV10": {"on_each_member's_sign": {"agree": 4, "disagree": 0, "too_close_to_tell": 1}, "on_each_pair's_order": {"agree": 9, "disagree": 0, "too_close_to_tell": 1}, "mean_difference": 0.092, "mean_absolute_difference_as_percent_of_the_mean_size": 22.9, "mean_absolute_difference_in_changes_between_members_as_percent_of_their_mean_size": 19.7}, "ωB97M-V against r²SCAN+rVV10": {"on_each_member's_sign": {"agree": 4, "disagree": 0, "too_close_to_tell": 1}, "on_each_pair's_order": {"agree": 8, "disagree": 0, "too_close_to_tell": 2}, "mean_difference": -0.038, "mean_absolute_difference_as_percent_of_the_mean_size": 18.1, "mean_absolute_difference_in_changes_between_members_as_percent_of_their_mean_size": 23.9}}}]}